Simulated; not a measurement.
{"material": "R-3m Y₂C(0001) on Fd-3m Si(110)", "family": "metals on semiconductors and insulators", "design": {"substrate": "Si", "film": "Y2C", "fit": 1}, "method": "One abrupt interface between two stoichiometric slabs in vacuum, at 0 K, with the film strained to the substrate. Indices are on the axes of each space group's standard setting. Each crystal was relaxed beforehand in r²SCAN+rVV10 in VASP. The learned potential PET-MAD ranked its faces and endings, and with D3 chose the arrangement, and but for magnetic metals and some other magnets set the film's thinning and inner displacements and each slab's far face, which DFT holds as they are. r²SCAN+rVV10 in our DFT code (PAW, 480 eV, dipole correction) relaxed up to 6 Å on each side of the interface, and the same atoms of each slab alone, for up to three pairs of endings. The values are those of the pair with the highest work of separation less the cost of its two cuts, which is the potential's less what the bare slabs gain in DFT. Band edges are those of the unstrained bulk crystals in HSE06, plus any spin–orbit shift from r²SCAN in VASP, lined up by the atoms' potentials in each slab's middle, and followed to the interface along any field there.", "check_against_measurements": {"summary": "The barriers were compared with published measurements on 249 pairs, whatever face was measured and with a pair's two barriers related by its measured gap, and were 0.45 eV off for electrons and 0.53 for holes (root mean square), with the largest misses on wide gaps. Their differences between two substrates under one metal beat predicting none, though for electrons only narrowly without the gaps of over 5 eV, but those between two metals on one substrate didn't: they were 0.44 eV off against 0.38, though 70% of those measured at 0.2 eV or more had the right sign. The works were compared with those of 62 pairs, mostly from liquid drops on ceramics or glass and then raised by 28% (the median by which the solid metals' calculated surface energies exceed their liquids' measured surface tensions), and were 0.76 J/m² too high on average, most of all on nitrides, SiC and diamond, and their differences were worse than predicting none (1.04 against 0.54 J/m²). The dipole is unchecked. Where two metals' barriers were calculated to differ by 0.65 eV or more, the measured difference was typically a third of that, so a ranking of metals is the calculation's, and may not hold in real contacts. The 25 electron barriers that were calculated at 0.6 eV or less, with 1.5 eV or more for holes, were 0.5 eV too low on average. About a fifth of the library was added after this comparison: most of its magnets, ordered alloys and semimetals, every crystal of over 24 atoms, and those with Pr, Nd or a noble gas. Eleven electron barriers with those metals, seven of them Cr's, were then 0.77 eV off, or 0.43 without Cr on BN, which was 2.2 eV too low. Three more were stopped unfinished.", "properties": {"electron barrier": {"bar": "missed, with an error in a change of substrate of 0.63 eV, against a bar of 0.40 and 1.31 for predicting no change", "least_change_taken_as_resolved": "0.65 eV"}, "hole barrier": {"bar": "missed, with an error in a change of substrate of 0.80 eV, against a bar of 0.40 and 1.71 for predicting no change", "least_change_taken_as_resolved": "0.8 eV"}}, "failed": {"a barrier's change between two metals on one substrate": "an error of 0.44 eV, against a bar of 0.40 and 0.38 for predicting no change", "work of separation": "an error in a change of 1.04 J/m², against a bar of 0.45 and 0.54 for predicting no change"}}, "known_limit": "Against measurements of liquid metals on crystals with a gap, this method's works of separation did worse than predicting no change. They are those of ideal, clean faces, and can be many times the measured ones, above all on diamond, SiC and nitrides. Our DFT code often warns that a k-mesh, which is shifted off Γ, lacks the crystal's symmetry. For 107 bulk crystals with that warning, the HSE06 gaps were within 0.1 eV of VASP's. Its effect on the slabs is untested.", "warnings": ["Nothing tests how far the two crystals would react in time, or whether this interface could be grown. Other faces, endings or oxygen contents can give very different values."], "caution": "Some of these results are doubtful; see the notes after them.", "substrate": {"formula": "Si", "space_group": "Fd-3m", "lattice_lengths_A": [5.431, 5.431, 5.431], "face": "(110)", "cells_in_the_ending": 1, "outer_planes_before_relaxing": "Si₂, Si₂ at 1.9 Å", "hse06_gap_eV": 1.12, "r2scan_rvv10_gap_without_spin_orbit_coupling_eV": 0.72, "spin_orbit_coupling_included": false, "bare_ionisation_energy_eV": 5.53, "bare_electron_affinity_eV": 4.41}, "film": {"formula": "Y2C", "space_group": "R-3m", "lattice_lengths_A": [3.61, 3.61, 18.305], "face": "(0001)", "cells_in_the_ending": 1, "outer_planes_before_relaxing": "Y, C at 1.3 Å, Y at 2.7 Å", "on_the_relaxed_bare_face": "each element's outermost atom lies at a depth of 0.0 Å for Y and 1.2 Å for C", "note": "The lattice lengths are the unstrained crystal's, and the bare levels the strained film's.", "bare_work_function_eV": 4.03}, "fit": "13 cells of Y₂C(0001) on 7 of Si(110), with [41-50] along [1-11], in 146.0 Å² and 260 atoms; the film is strained by +1.2% and −1.7% in the plane and +0.4% along its normal", "values": {"electron_barrier_eV": 0.78, "hole_barrier_eV": 0.34, "work_of_separation_J_per_m2": 3.32, "shortest_distance_across_A": 2.78, "interface_dipole_eV": -1.16}, "standard_errors": {}, "definitions": {"electron_barrier_eV": "The substrate's conduction edge less the Fermi level.", "hole_barrier_eV": "The Fermi level less the substrate's valence edge.", "work_of_separation_J_per_m2": "The energy to part the interface into two relaxed slabs, with the film still strained.", "shortest_distance_across_A": "The shortest distance between an atom of the substrate and one of the film.", "interface_dipole_eV": "How far joining raises the film's levels against the substrate's, from where a common vacuum level puts them."}, "search": ["the learned potential PET-MAD, with D3's dispersion, relaxed 32 placings, and has a work of separation of 3.21 J/m² for this one", "Si ends, before relaxing and in one cell of its face, in Si₂, Si₂ at 1.9 Å", "Y₂C ends, before relaxing and in one cell of its face, in Y, C at 1.3 Å, Y at 2.7 Å", "the far face of Si, away from the interface, is capped with hydrogen, which the count of atoms includes"], "other_endings": [], "bonding": "shortest distance across 2.78 Å (Y–Si, the film's atom first); contacts within 1.17 times their covalent radii and 0.7 Å of both atoms' shortest: Y–Si 24.0 per nm² at 2.78–3.51 Å", "structure": {"cell_A": [[-7.681, 5.431, 0.0], [-11.521, -10.862, 0.0], [0.0, 0.0, 48.0]], "symbols": "Si Si Si Si Si Si Si Si Si Si Si Si Si Si Si Si Si Si Si Si Si Si Si Si H H Si Si Si Si Si Si Si Si Si Si Si Si Si Si Si Si Si Si Si Si Si Si Si Si H H Si Si Si Si Si Si Si Si Si Si Si Si Si Si Si Si Si Si Si Si Si Si Si Si H H Si Si Si Si Si Si Si Si Si Si Si Si Si Si Si Si Si Si Si Si Si Si Si Si H H Si Si Si Si Si Si Si Si Si Si Si Si Si Si Si Si Si Si Si Si Si Si Si Si H H Si Si Si Si Si Si Si Si Si Si Si Si Si Si Si Si Si Si Si Si Si Si Si Si H H Si Si Si Si Si Si Si Si Si Si Si Si Si Si Si Si Si Si Si Si Si Si Si Si H H Y C Y Y C Y Y C Y Y C Y Y C Y Y C Y Y C Y Y C Y Y C Y Y C Y Y C Y Y C Y Y C Y Y C Y Y C Y Y C Y Y C Y Y C Y Y C Y Y C Y Y C Y Y C Y Y C Y Y C Y Y C Y Y C Y", "substrate_atoms": 182, "positions_from_the_learned_potential_A": [[-15.35, -4.08, 8.45], [-13.43, -5.41, 8.45], [-13.43, -1.35, 10.35], [-15.36, -2.71, 10.35], [-15.36, -4.07, 12.26], [-13.44, -5.43, 12.26], [-13.44, -1.36, 14.18], [-15.36, -2.72, 14.18], [-15.36, -4.07, 16.1], [-13.44, -5.43, 16.1], [-13.44, -1.36, 18.02], [-15.36, -2.72, 18.02], [-15.36, -4.07, 19.94], [-13.44, -5.43, 19.94], [-13.44, -1.36, 21.86], [-15.36, -2.72, 21.86], [-15.36, -4.07, 23.78], [-13.44, -5.43, 23.78], [-13.47, -1.36, 25.68], [-15.39, -2.71, 25.7], [-15.4, -4.03, 27.64], [-13.48, -5.4, 27.6], [-13.57, -1.21, 29.55], [-15.47, -2.64, 29.56], [-15.35, -3.21, 7.23], [-13.43, -6.28, 7.23], [-11.51, -4.08, 8.45], [-9.59, -5.41, 8.45], [-9.59, -1.35, 10.35], [-11.52, -2.71, 10.35], [-11.52, -4.07, 12.26], [-9.6, -5.43, 12.26], [-9.6, -1.36, 14.18], [-11.52, -2.72, 14.18], [-11.52, -4.07, 16.1], [-9.6, -5.43, 16.1], [-9.6, -1.36, 18.02], [-11.52, -2.72, 18.02], [-11.52, -4.07, 19.94], [-9.6, -5.43, 19.94], [-9.6, -1.36, 21.86], [-11.52, -2.72, 21.86], [-11.52, -4.07, 23.78], [-9.6, -5.43, 23.78], [-9.61, -1.37, 25.68], [-11.54, -2.7, 25.68], [-11.58, -4.02, 27.62], [-9.67, -5.39, 27.57], [-9.65, -1.27, 29.57], [-11.66, -2.68, 29.56], [-11.51, -3.21, 7.23], [-9.59, -6.28, 7.23], [-11.51, 1.35, 8.45], [-9.59, 0.02, 8.45], [-1.91, -1.35, 10.35], [-3.83, -2.71, 10.35], [-11.52, 1.36, 12.26], [-9.6, 0.0, 12.26], [-1.92, -1.36, 14.18], [-3.84, -2.72, 14.18], [-11.52, 1.36, 16.1], [-9.6, 0.0, 16.1], [-1.92, -1.36, 18.02], [-3.84, -2.72, 18.02], [-11.52, 1.36, 19.94], [-9.6, 0.0, 19.94], [-1.92, -1.36, 21.86], [-3.84, -2.72, 21.86], [-11.52, 1.36, 23.78], [-9.6, 0.0, 23.78], [-1.9, -1.36, 25.71], [-3.82, -2.72, 25.69], [-11.52, 1.32, 27.57], [-9.6, -0.02, 27.6], [-1.8, -1.42, 29.6], [-3.79, -2.94, 29.57], [-3.83, -3.21, 7.23], [-9.59, -0.85, 7.23], [-7.67, -4.08, 8.45], [-5.75, -5.41, 8.45], [-5.75, -1.35, 10.35], [-7.67, -2.71, 10.35], [-7.68, -4.07, 12.26], [-5.76, -5.43, 12.26], [-5.76, -1.36, 14.18], [-7.68, -2.72, 14.18], [-7.68, -4.07, 16.1], [-5.76, -5.43, 16.1], [-5.76, -1.36, 18.02], [-7.68, -2.72, 18.02], [-7.68, -4.07, 19.94], [-5.76, -5.43, 19.94], [-5.76, -1.36, 21.86], [-7.68, -2.72, 21.86], [-7.68, -4.07, 23.78], [-5.76, -5.43, 23.78], [-5.74, -1.37, 25.69], [-7.68, -2.7, 25.68], [-7.73, -4.06, 27.58], [-5.81, -5.41, 27.57], [-5.69, -1.36, 29.6], [-7.77, -2.84, 29.56], [-7.67, -3.21, 7.23], [-13.43, -0.85, 7.23], [-7.67, 1.35, 8.45], [-5.75, 0.02, 8.45], [-17.27, -6.79, 10.35], [-7.67, 2.72, 10.35], [-7.68, 1.36, 12.26], [-5.76, 0.0, 12.26], [-17.28, -6.79, 14.18], [-7.68, 2.72, 14.18], [-7.68, 1.36, 16.1], [-5.76, 0.0, 16.1], [-17.28, -6.79, 18.02], [-7.68, 2.72, 18.02], [-7.68, 1.36, 19.94], [-5.76, 0.0, 19.94], [-17.28, -6.79, 21.86], [-7.68, 2.72, 21.86], [-7.68, 1.36, 23.78], [-5.76, 0.0, 23.78], [-17.27, -6.79, 25.71], [-7.66, 2.7, 25.7], [-7.64, 1.3, 27.6], [-5.71, -0.06, 27.65], [-17.21, -6.8, 29.57], [-7.55, 2.51, 29.57], [-7.67, 2.22, 7.23], [-5.75, -0.85, 7.23], [-3.83, 1.35, 8.45], [-1.91, 0.02, 8.45], [-13.43, -6.79, 10.35], [-15.36, -8.14, 10.35], [-3.84, 1.36, 12.26], [-1.92, 0.0, 12.26], [-13.44, -6.79, 14.18], [-15.36, -8.15, 14.18], [-3.84, 1.36, 16.1], [-1.92, 0.0, 16.1], [-13.44, -6.79, 18.02], [-15.36, -8.15, 18.02], [-3.84, 1.36, 19.94], [-1.92, 0.0, 19.94], [-13.44, -6.79, 21.86], [-15.36, -8.15, 21.86], [-3.84, 1.36, 23.78], [-1.92, 0.0, 23.78], [-13.45, -6.78, 25.7], [-3.83, 2.7, 25.71], [-3.79, 1.32, 27.64], [-1.87, -0.06, 27.67], [-13.46, -6.7, 29.54], [-3.76, 2.62, 29.58], [-3.83, 2.22, 7.23], [-1.91, -0.85, 7.23], [-11.51, -9.51, 8.45], [-17.27, -5.41, 8.45], [-9.59, -6.79, 10.35], [-11.52, -8.14, 10.35], [-11.52, -9.5, 12.26], [-17.28, -5.43, 12.26], [-9.6, -6.79, 14.18], [-11.52, -8.15, 14.18], [-11.52, -9.5, 16.1], [-17.28, -5.43, 16.1], [-9.6, -6.79, 18.02], [-11.52, -8.15, 18.02], [-11.52, -9.5, 19.94], [-17.28, -5.43, 19.94], [-9.6, -6.79, 21.86], [-11.52, -8.15, 21.86], [-11.52, -9.5, 23.78], [-17.28, -5.43, 23.78], [-9.63, -6.78, 25.69], [-11.54, -8.16, 25.71], [-11.52, -9.5, 27.66], [-17.28, -5.44, 27.64], [-9.69, -6.64, 29.53], [-11.54, -8.12, 29.57], [-11.51, -8.64, 7.23], [-17.27, -6.28, 7.23], [-13.24, -9.42, 40.77], [-1.52, -0.64, 39.47], [-11.37, -10.25, 38.09], [-1.51, -0.55, 34.61], [-11.36, -10.2, 33.24], [-13.24, -9.38, 31.78], [-5.26, 1.03, 40.77], [-5.07, -1.06, 39.47], [-3.39, 0.19, 38.09], [-5.04, -0.97, 34.68], [-3.42, 0.28, 33.27], [-5.3, 1.09, 31.83], [-7.33, 3.95, 40.77], [-7.14, 1.86, 39.47], [-5.46, 3.12, 38.09], [-7.09, 1.92, 34.61], [-5.46, 3.15, 33.28], [-7.4, 4.02, 31.95], [-6.74, -2.32, 40.77], [-6.55, -4.4, 39.47], [-4.87, -3.15, 38.09], [-6.44, -4.48, 34.65], [-4.83, -3.15, 33.45], [-6.65, -2.31, 32.1], [-8.81, 0.61, 40.77], [-8.61, -1.48, 39.47], [-6.94, -0.22, 38.09], [-8.55, -1.46, 34.67], [-6.94, -0.16, 33.31], [-8.78, 0.67, 31.91], [-3.19, -1.9, 40.77], [-10.68, 1.45, 39.47], [-9.01, 2.7, 38.09], [-10.61, 1.44, 34.67], [-9.02, 2.73, 33.37], [-3.25, -1.83, 32.06], [-10.28, -2.73, 40.77], [-10.09, -4.82, 39.47], [-8.42, -3.57, 38.09], [-9.98, -4.9, 34.58], [-8.31, -3.59, 33.42], [-10.09, -2.76, 31.98], [-12.35, 0.19, 40.77], [-12.16, -1.9, 39.47], [-10.48, -0.64, 38.09], [-12.05, -1.94, 34.59], [-10.41, -0.63, 33.32], [-12.19, 0.19, 31.89], [-11.76, -6.08, 40.77], [-11.57, -8.16, 39.47], [-9.89, -6.91, 38.09], [-11.5, -8.14, 34.49], [-9.78, -6.93, 33.2], [-11.64, -6.05, 31.81], [-13.83, -3.15, 40.77], [-13.64, -5.24, 39.47], [-11.96, -3.98, 38.09], [-13.55, -5.26, 34.53], [-11.85, -4.02, 33.3], [-13.66, -3.17, 31.84], [-8.22, -5.66, 40.77], [-15.7, -2.31, 39.47], [-14.03, -1.06, 38.09], [-15.6, -2.34, 34.5], [-13.9, -1.08, 33.25], [-8.02, -5.66, 31.8], [-15.31, -6.49, 40.77], [-3.59, 2.28, 39.47], [-13.44, -7.33, 38.09], [-3.55, 2.34, 34.53], [-13.38, -7.33, 33.21], [-15.29, -6.45, 31.86], [-9.69, -9.0, 40.77], [-17.18, -5.66, 39.47], [-15.51, -4.4, 38.09], [-17.14, -5.61, 34.54], [-15.44, -4.41, 33.24], [-9.61, -8.99, 31.78]], "relaxed_positions_A": [[-15.35, -4.08, 8.45], [-13.43, -5.41, 8.45], [-13.43, -1.35, 10.35], [-15.36, -2.71, 10.35], [-15.36, -4.07, 12.26], [-13.44, -5.43, 12.26], [-13.44, -1.36, 14.18], [-15.36, -2.72, 14.18], [-15.36, -4.07, 16.1], [-13.44, -5.43, 16.1], [-13.44, -1.36, 18.02], [-15.36, -2.72, 18.02], [-15.36, -4.07, 19.94], [-13.44, -5.43, 19.94], [-13.44, -1.36, 21.86], [-15.36, -2.72, 21.86], [-15.36, -4.07, 23.78], [-13.44, -5.43, 23.78], [-13.46, -1.35, 25.69], [-15.38, -2.71, 25.7], [-15.4, -4.05, 27.63], [-13.47, -5.41, 27.6], [-13.55, -1.21, 29.58], [-15.45, -2.67, 29.56], [-15.35, -3.21, 7.23], [-13.43, -6.28, 7.23], [-11.51, -4.08, 8.45], [-9.59, -5.41, 8.45], [-9.59, -1.35, 10.35], [-11.52, -2.71, 10.35], [-11.52, -4.07, 12.26], [-9.6, -5.43, 12.26], [-9.6, -1.36, 14.18], [-11.52, -2.72, 14.18], [-11.52, -4.07, 16.1], [-9.6, -5.43, 16.1], [-9.6, -1.36, 18.02], [-11.52, -2.72, 18.02], [-11.52, -4.07, 19.94], [-9.6, -5.43, 19.94], [-9.6, -1.36, 21.86], [-11.52, -2.72, 21.86], [-11.52, -4.07, 23.78], [-9.6, -5.43, 23.78], [-9.6, -1.36, 25.69], [-11.54, -2.7, 25.68], [-11.57, -4.03, 27.61], [-9.65, -5.39, 27.59], [-9.68, -1.24, 29.59], [-11.65, -2.72, 29.57], [-11.51, -3.21, 7.23], [-9.59, -6.28, 7.23], [-11.51, 1.35, 8.45], [-9.59, 0.02, 8.45], [-1.91, -1.35, 10.35], [-3.83, -2.71, 10.35], [-11.52, 1.36, 12.26], [-9.6, 0.0, 12.26], [-1.92, -1.36, 14.18], [-3.84, -2.72, 14.18], [-11.52, 1.36, 16.1], [-9.6, 0.0, 16.1], [-1.92, -1.36, 18.02], [-3.84, -2.72, 18.02], [-11.52, 1.36, 19.94], [-9.6, 0.0, 19.94], [-1.92, -1.36, 21.86], [-3.84, -2.72, 21.86], [-11.52, 1.36, 23.78], [-9.6, 0.0, 23.78], [-1.9, -1.36, 25.7], [-3.83, -2.71, 25.69], [-11.52, 1.34, 27.59], [-9.6, -0.01, 27.61], [-1.79, -1.37, 29.63], [-3.8, -2.91, 29.59], [-3.83, -3.21, 7.23], [-9.59, -0.85, 7.23], [-7.67, -4.08, 8.45], [-5.75, -5.41, 8.45], [-5.75, -1.35, 10.35], [-7.67, -2.71, 10.35], [-7.68, -4.07, 12.26], [-5.76, -5.43, 12.26], [-5.76, -1.36, 14.18], [-7.68, -2.72, 14.18], [-7.68, -4.07, 16.1], [-5.76, -5.43, 16.1], [-5.76, -1.36, 18.02], [-7.68, -2.72, 18.02], [-7.68, -4.07, 19.94], [-5.76, -5.43, 19.94], [-5.76, -1.36, 21.86], [-7.68, -2.72, 21.86], [-7.68, -4.07, 23.78], [-5.76, -5.43, 23.78], [-5.75, -1.36, 25.7], [-7.68, -2.71, 25.68], [-7.72, -4.04, 27.61], [-5.8, -5.4, 27.6], [-5.69, -1.32, 29.63], [-7.78, -2.8, 29.59], [-7.67, -3.21, 7.23], [-13.43, -0.85, 7.23], [-7.67, 1.35, 8.45], [-5.75, 0.02, 8.45], [-17.27, -6.79, 10.35], [-7.67, 2.72, 10.35], [-7.68, 1.36, 12.26], [-5.76, 0.0, 12.26], [-17.28, -6.79, 14.18], [-7.68, 2.72, 14.18], [-7.68, 1.36, 16.1], [-5.76, 0.0, 16.1], [-17.28, -6.79, 18.02], [-7.68, 2.72, 18.02], [-7.68, 1.36, 19.94], [-5.76, 0.0, 19.94], [-17.28, -6.79, 21.86], [-7.68, 2.72, 21.86], [-7.68, 1.36, 23.78], [-5.76, 0.0, 23.78], [-17.27, -6.79, 25.7], [-7.67, 2.7, 25.7], [-7.64, 1.31, 27.61], [-5.73, -0.06, 27.65], [-17.21, -6.76, 29.59], [-7.56, 2.53, 29.6], [-7.67, 2.22, 7.23], [-5.75, -0.85, 7.23], [-3.83, 1.35, 8.45], [-1.91, 0.02, 8.45], [-13.43, -6.79, 10.35], [-15.36, -8.14, 10.35], [-3.84, 1.36, 12.26], [-1.92, 0.0, 12.26], [-13.44, -6.79, 14.18], [-15.36, -8.15, 14.18], [-3.84, 1.36, 16.1], [-1.92, 0.0, 16.1], [-13.44, -6.79, 18.02], [-15.36, -8.15, 18.02], [-3.84, 1.36, 19.94], [-1.92, 0.0, 19.94], [-13.44, -6.79, 21.86], [-15.36, -8.15, 21.86], [-3.84, 1.36, 23.78], [-1.92, 0.0, 23.78], [-13.45, -6.79, 25.7], [-3.84, 2.7, 25.72], [-3.81, 1.31, 27.64], [-1.89, -0.06, 27.67], [-13.46, -6.7, 29.56], [-3.77, 2.62, 29.59], [-3.83, 2.22, 7.23], [-1.91, -0.85, 7.23], [-11.51, -9.51, 8.45], [-17.27, -5.41, 8.45], [-9.59, -6.79, 10.35], [-11.52, -8.14, 10.35], [-11.52, -9.5, 12.26], [-17.28, -5.43, 12.26], [-9.6, -6.79, 14.18], [-11.52, -8.15, 14.18], [-11.52, -9.5, 16.1], [-17.28, -5.43, 16.1], [-9.6, -6.79, 18.02], [-11.52, -8.15, 18.02], [-11.52, -9.5, 19.94], [-17.28, -5.43, 19.94], [-9.6, -6.79, 21.86], [-11.52, -8.15, 21.86], [-11.52, -9.5, 23.78], [-17.28, -5.43, 23.78], [-9.63, -6.78, 25.7], [-11.53, -8.15, 25.71], [-11.52, -9.51, 27.65], [-17.28, -5.45, 27.64], [-9.68, -6.65, 29.56], [-11.54, -8.14, 29.58], [-11.51, -8.64, 7.23], [-17.27, -6.28, 7.23], [-13.18, -9.42, 40.71], [-1.47, -0.64, 39.42], [-11.31, -10.25, 38.03], [-1.48, -0.55, 34.63], [-11.35, -10.21, 33.26], [-13.24, -9.34, 31.8], [-5.2, 1.03, 40.71], [-5.01, -1.06, 39.42], [-3.34, 0.19, 38.03], [-5.02, -0.98, 34.69], [-3.43, 0.26, 33.29], [-5.27, 1.1, 31.85], [-7.27, 3.95, 40.71], [-7.08, 1.86, 39.42], [-5.4, 3.12, 38.03], [-7.08, 1.92, 34.63], [-5.46, 3.14, 33.3], [-7.37, 4.04, 31.98], [-6.68, -2.32, 40.71], [-6.49, -4.4, 39.42], [-4.81, -3.15, 38.03], [-6.43, -4.46, 34.67], [-4.82, -3.15, 33.44], [-6.62, -2.3, 32.11], [-8.75, 0.61, 40.71], [-8.56, -1.48, 39.42], [-6.88, -0.23, 38.03], [-8.54, -1.46, 34.69], [-6.95, -0.18, 33.32], [-8.74, 0.67, 31.91], [-3.14, -1.9, 40.71], [-10.62, 1.44, 39.42], [-8.95, 2.7, 38.03], [-10.6, 1.45, 34.69], [-9.02, 2.73, 33.38], [-3.2, -1.83, 32.09], [-10.23, -2.73, 40.71], [-10.03, -4.82, 39.42], [-8.36, -3.57, 38.03], [-9.97, -4.87, 34.6], [-8.31, -3.59, 33.4], [-10.08, -2.73, 31.99], [-12.29, 0.19, 40.71], [-12.1, -1.9, 39.42], [-10.43, -0.64, 38.03], [-12.05, -1.92, 34.61], [-10.41, -0.63, 33.33], [-12.16, 0.22, 31.9], [-11.7, -6.08, 40.71], [-11.51, -8.16, 39.42], [-9.84, -6.91, 38.03], [-11.49, -8.12, 34.51], [-9.77, -6.92, 33.23], [-11.63, -6.01, 31.82], [-13.77, -3.15, 40.71], [-13.58, -5.24, 39.42], [-11.9, -3.99, 38.03], [-13.54, -5.24, 34.56], [-11.84, -4.01, 33.31], [-13.66, -3.12, 31.87], [-8.16, -5.66, 40.71], [-15.65, -2.32, 39.42], [-13.97, -1.06, 38.03], [-15.6, -2.31, 34.53], [-13.89, -1.07, 33.28], [-8.0, -5.61, 31.82], [-15.25, -6.49, 40.71], [-3.53, 2.28, 39.42], [-13.38, -7.33, 38.03], [-3.54, 2.35, 34.56], [-13.38, -7.33, 33.24], [-15.28, -6.42, 31.89], [-9.64, -9.0, 40.71], [-17.12, -5.66, 39.42], [-15.45, -4.4, 38.03], [-17.12, -5.6, 34.57], [-15.42, -4.41, 33.26], [-9.62, -8.94, 31.8]], "largest_force_eV_per_A": 0.052}, "notes_on_the_results": {"warnings": ["Alone, the slab of Si has states deep in its gap, as a face that isn't fully reconstructed does. Its bare levels, the dipole and the work may therefore be far from a real surface's, and so may the line-up where the crystals hardly bond."]}, "run_times": ["structure search with the learned potential PET-MAD and D3 (260 atoms): 418 s on 16 vCPUs (AMD EPYC).", "r²SCAN+rVV10 potentials and edges of a bulk crystal in our DFT code (2 atoms): 5 s on 16 vCPUs (Intel Xeon).", "HSE06 band edges of a bulk crystal in our DFT code (2 atoms): 6 s on 16 vCPUs (Intel Xeon).", "r²SCAN+rVV10 relaxation of a slab in our DFT code, 2 runs (182 to 260 atoms): 243 to 1,378 s each on 16 vCPUs (Intel Xeon).", "r²SCAN+rVV10 single point of a slab in our DFT code, 2 runs (182 to 260 atoms): 222 to 820 s each on 16 vCPUs (Intel Xeon).", "r²SCAN+rVV10 relaxation of a slab in our DFT code (78 atoms): 796 s on 16 vCPUs (Intel Xeon).", "r²SCAN+rVV10 single point of a slab in our DFT code (78 atoms): 284 s on 16 vCPUs (Intel Xeon)."]}